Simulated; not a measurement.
{"series": "Pairs of F on a site of O with a defect on a site of Hf in polar Hf0.5Zr0.5O2 with its cations ordered, at the charge +1", "what_changes": "the partner", "about": "These values are gathered from the members' own records, and the series may have further members that aren't given here. A pair of members is compared in the methods that have both. The methods disagree on it if two put it in opposite orders, each by more than any stated margin, and it's otherwise too close to tell if one is within that margin. Signs are counted likewise. A percentage is null where the mean size is within the margin. Agreement between methods doesn't show that they're right.", "quantities": [{"quantity": "the relaxation volume with the Fermi level tied to the conduction band's edge, in Å³", "methods_and_checks": ["Plane-wave PAW DFT, from supercells' stresses, with each method on its own lattice. Against measurements, and as a share of their mean size, HSE06 missed the volumes of 12 dopants in Si, Ge, GaAs and diamond by 20% on average, the pressure shifts of 16 levels in Si, Ge, GaAs and InP by 19%, and the traceless dipoles of 6 defects in Si and diamond by 26%, with every clear sign right. Most of those levels' shifts are largely the band's own. No other host was checked, and so no oxide or nitride."], "members": [{"member": "Si on a site of Hf", "HSE06": 6.7, "DD-r²SCAN": 6.7, "r²SCAN": 7.0}, {"member": "Ta on a site of Hf", "note": "In the search this pair lay above its separated parts at every Fermi level, so it isn't bound, and would last only while they can't move.", "HSE06": 0.8, "DD-r²SCAN": 1.2, "r²SCAN": 1.1}, {"member": "Ti on a site of Hf", "HSE06": -1.8, "DD-r²SCAN": -1.8, "r²SCAN": -1.5}, {"member": "W on a site of Hf", "HSE06": -0.2, "DD-r²SCAN": 0.2, "r²SCAN": 0.3}], "agreement": {"margin": 0.7, "all methods": {"on_each_member's_sign": {"agree": 3, "disagree": 0, "too_close_to_tell": 1}, "on_each_pair's_order": {"agree": 6, "disagree": 0}}, "DD-r²SCAN against HSE06": {"on_each_member's_sign": {"agree": 3, "disagree": 0, "too_close_to_tell": 1}, "on_each_pair's_order": {"agree": 6, "disagree": 0}, "mean_difference": 0.2, "mean_absolute_difference_as_percent_of_the_mean_size": 8.4, "mean_absolute_difference_in_changes_between_members_as_percent_of_their_mean_size": 6.0}, "r²SCAN against HSE06": {"on_each_member's_sign": {"agree": 3, "disagree": 0, "too_close_to_tell": 1}, "on_each_pair's_order": {"agree": 6, "disagree": 0}, "mean_difference": 0.35, "mean_absolute_difference_as_percent_of_the_mean_size": 14.7, "mean_absolute_difference_in_changes_between_members_as_percent_of_their_mean_size": 2.3}}}]}